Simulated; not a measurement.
{"material": "P6₃/mmc NbSe₂(0001) on P-4m2 CdZnTe₂(112) [zincblende (110)]", "family": "metals on semiconductors and insulators", "design": {"substrate": "CdZnTe2", "film": "NbSe2", "fit": 1}, "method": "One abrupt interface between two stoichiometric slabs in vacuum, at 0 K, with the film strained to the substrate. Indices are on the axes of each space group's standard setting. Each crystal was relaxed beforehand in r²SCAN+rVV10 in VASP. The learned potential PET-MAD ranked its faces and endings, and with D3 chose the arrangement, and but for magnetic metals and some other magnets set the film's thinning and inner displacements and each slab's far face, which DFT holds as they are. r²SCAN+rVV10 in our DFT code (PAW, 480 eV, dipole correction) relaxed up to 6 Å on each side of the interface, and the same atoms of each slab alone, for up to three pairs of endings. The values are those of the pair with the highest work of separation less the cost of its two cuts, which is the potential's less what the bare slabs gain in DFT. Band edges are those of the unstrained bulk crystals in HSE06, plus any spin–orbit shift from r²SCAN in VASP, lined up by the atoms' potentials in each slab's middle, and followed to the interface along any field there.", "check_against_measurements": {"summary": "The barriers were compared with published measurements on 249 pairs, whatever face was measured and with a pair's two barriers related by its measured gap, and were 0.45 eV off for electrons and 0.53 for holes (root mean square), with the largest misses on wide gaps. Their differences between two substrates under one metal beat predicting none, though for electrons only narrowly without the gaps of over 5 eV, but those between two metals on one substrate didn't: they were 0.44 eV off against 0.38, though 70% of those measured at 0.2 eV or more had the right sign. The works were compared with those of 62 pairs, mostly from liquid drops on ceramics or glass and then raised by 28% (the median by which the solid metals' calculated surface energies exceed their liquids' measured surface tensions), and were 0.76 J/m² too high on average, most of all on nitrides, SiC and diamond, and their differences were worse than predicting none (1.04 against 0.54 J/m²). The dipole is unchecked. Where two metals' barriers were calculated to differ by 0.65 eV or more, the measured difference was typically a third of that, so a ranking of metals is the calculation's, and may not hold in real contacts. The 25 electron barriers that were calculated at 0.6 eV or less, with 1.5 eV or more for holes, were 0.5 eV too low on average. About a fifth of the library was added after this comparison: most of its magnets, ordered alloys and semimetals, every crystal of over 24 atoms, and those with Pr, Nd or a noble gas. Eleven electron barriers with those metals, seven of them Cr's, were then 0.77 eV off, or 0.43 without Cr on BN, which was 2.2 eV too low. Three more were stopped unfinished.", "properties": {"electron barrier": {"bar": "missed, with an error in a change of substrate of 0.63 eV, against a bar of 0.40 and 1.31 for predicting no change", "least_change_taken_as_resolved": "0.65 eV"}, "hole barrier": {"bar": "missed, with an error in a change of substrate of 0.80 eV, against a bar of 0.40 and 1.71 for predicting no change", "least_change_taken_as_resolved": "0.8 eV"}}, "failed": {"a barrier's change between two metals on one substrate": "an error of 0.44 eV, against a bar of 0.40 and 0.38 for predicting no change", "work of separation": "an error in a change of 1.04 J/m², against a bar of 0.45 and 0.54 for predicting no change"}}, "known_limit": "Against measurements of liquid metals on crystals with a gap, this method's works of separation did worse than predicting no change. They are those of ideal, clean faces, and can be many times the measured ones, above all on diamond, SiC and nitrides.", "warnings": ["CdZnTe₂ is a small ordered cell, which stands for a crystal whose mixed atoms are usually disordered. Its gap and band edges may differ from a random one's by a few tenths of an eV.", "Nothing tests how far the two crystals would react in time, or whether this interface could be grown. Other faces, endings or oxygen contents can give very different values."], "substrate": {"formula": "CdZnTe2", "space_group": "P-4m2", "lattice_lengths_A": [4.431, 4.431, 6.381], "face": "(112)", "cells_in_the_ending": 1, "outer_planes_before_relaxing": "CdZnTe₂, CdZnTe₂ at 2.3 Å", "on_the_relaxed_bare_face": "each element's outermost atom lies at a depth of 0.0 Å for Te, 0.9 Å for Cd and 0.9 Å for Zn", "hse06_gap_eV": 1.53, "r2scan_rvv10_gap_without_spin_orbit_coupling_eV": 1.36, "spin_orbit_coupling_included": true, "bare_ionisation_energy_eV": 5.37, "bare_electron_affinity_eV": 3.84}, "film": {"formula": "NbSe2", "space_group": "P6_3/mmc", "lattice_lengths_A": [3.467, 3.467, 12.687], "face": "(0001)", "cells_in_the_ending": 1, "outer_planes_before_relaxing": "Se, Nb at 1.7 Å", "on_the_relaxed_bare_face": "each element's outermost atom lies at a depth of 0.0 Å for Se and 1.7 Å for Nb", "note": "The lattice lengths are the unstrained crystal's, and the bare levels the strained film's.", "bare_work_function_eV": 5.74}, "fit": "11 cells of NbSe₂(0001) on 2 of CdZnTe₂(112), with [5-4-10] along [11-1], in 112.1 Å² and 146 atoms; the film is strained by +1.9% and −4.0% in the plane and +0.8% along its normal", "values": {"electron_barrier_eV": 1.51, "hole_barrier_eV": 0.02, "work_of_separation_J_per_m2": 0.23, "shortest_distance_across_A": 3.37, "interface_dipole_eV": 0.39}, "standard_errors": {}, "definitions": {"electron_barrier_eV": "The substrate's conduction edge less the Fermi level.", "hole_barrier_eV": "The Fermi level less the substrate's valence edge.", "work_of_separation_J_per_m2": "The energy to part the interface into two relaxed slabs, with the film still strained.", "shortest_distance_across_A": "The shortest distance between an atom of the substrate and one of the film.", "interface_dipole_eV": "How far joining raises the film's levels against the substrate's, from where a common vacuum level puts them."}, "search": ["the learned potential PET-MAD, with D3's dispersion, relaxed 32 placings, and has a work of separation of 0.29 J/m² for this one", "CdZnTe₂ ends, before relaxing and in one cell of its face, in CdZnTe₂, CdZnTe₂ at 2.3 Å", "NbSe₂ ends, before relaxing and in one cell of its face, in Se, Nb at 1.7 Å", "CdZnTe₂'s indices are on its ordered cell's axes, and its (112) is the (110) face of its parent zincblende"], "other_endings": [], "bonding": "shortest distance across 3.37 Å (Se–Te, the film's atom first); contacts within 1.17 times their covalent radii and 0.7 Å of both atoms' shortest: none", "structure": {"cell_A": [[0.0, 8.943, 0.0], [-12.531, 0.0, 0.0], [0.0, 0.0, 48.0]], "symbols": "Te Cd Zn Te Te Cd Zn Te Te Cd Zn Te Te Cd Zn Te Te Cd Zn Te Te Cd Zn Te Te Cd Zn Te Te Cd Zn Te Te Cd Zn Te Te Cd Zn Te Te Cd Zn Te Te Cd Zn Te Te Cd Zn Te Te Cd Zn Te Te Cd Zn Te Te Cd Zn Te Te Cd Zn Te Te Cd Zn Te Te Cd Zn Te Te Cd Zn Te Se Nb Se Se Nb Se Se Nb Se Se Nb Se Se Nb Se Se Nb Se Se Nb Se Se Nb Se Se Nb Se Se Nb Se Se Nb Se Se Nb Se Se Nb Se Se Nb Se Se Nb Se Se Nb Se Se Nb Se Se Nb Se Se Nb Se Se Nb Se Se Nb Se Se Nb Se", "substrate_atoms": 80, "positions_from_the_learned_potential_A": [[-4.73, 8.49, 7.43], [-3.59, 1.92, 8.24], [-3.58, 6.33, 8.28], [-4.94, 4.25, 7.59], [-1.54, 6.3, 9.87], [-6.18, 8.62, 9.83], [-6.24, 4.15, 9.87], [-1.52, 2.0, 10.07], [-4.7, 4.1, 12.05], [-3.13, 6.42, 12.17], [-3.13, 1.95, 12.17], [-4.7, 8.75, 12.26], [-1.57, 1.9, 14.31], [-6.27, 4.23, 14.4], [-6.27, 8.7, 14.4], [-1.57, 6.56, 14.5], [-4.7, 8.65, 16.55], [-3.13, 2.03, 16.64], [-3.13, 6.5, 16.64], [-4.7, 4.36, 16.73], [-1.57, 6.45, 18.78], [-6.27, 8.78, 18.87], [-6.27, 4.31, 18.87], [-1.57, 2.17, 18.97], [-4.7, 4.26, 21.02], [-3.13, 6.59, 21.11], [-3.13, 2.11, 21.11], [-4.7, 8.92, 21.2], [-1.58, 2.04, 23.23], [-6.3, 4.37, 23.32], [-6.27, 8.86, 23.36], [-1.55, 6.73, 23.42], [-4.76, 8.77, 25.54], [-3.12, 2.1, 25.6], [-3.1, 6.71, 25.58], [-4.61, 4.51, 25.56], [-1.84, 6.54, 27.86], [-6.58, 8.81, 27.71], [-6.61, 4.51, 27.18], [-1.65, 2.3, 27.94], [-11.0, 8.49, 7.43], [-9.85, 1.92, 8.24], [-9.84, 6.33, 8.28], [-11.21, 4.25, 7.59], [-7.8, 6.3, 9.87], [-12.44, 8.62, 9.83], [-12.51, 4.15, 9.87], [-7.78, 2.0, 10.07], [-10.97, 4.1, 12.05], [-9.4, 6.42, 12.17], [-9.4, 1.95, 12.17], [-10.96, 8.75, 12.26], [-7.83, 1.9, 14.31], [0.0, 4.23, 14.4], [0.0, 8.7, 14.4], [-7.83, 6.56, 14.5], [-10.96, 8.65, 16.55], [-9.4, 2.03, 16.64], [-9.4, 6.5, 16.64], [-10.96, 4.36, 16.73], [-7.83, 6.45, 18.78], [0.0, 8.78, 18.87], [0.0, 4.31, 18.87], [-7.83, 2.17, 18.97], [-10.96, 4.26, 21.02], [-9.4, 6.59, 21.11], [-9.4, 2.11, 21.11], [-10.96, 8.92, 21.2], [-7.87, 2.04, 23.27], [-0.01, 4.37, 23.33], [-12.51, 8.87, 23.36], [-7.84, 6.72, 23.43], [-10.98, 8.8, 25.53], [-9.35, 2.14, 25.69], [-9.4, 6.68, 25.59], [-10.94, 4.49, 25.63], [-8.09, 6.5, 27.83], [-0.33, 8.84, 27.64], [-0.43, 4.47, 27.25], [-7.76, 2.36, 27.96], [-1.4, 1.2, 40.57], [-1.03, 8.22, 38.89], [-1.4, 1.2, 37.23], [-2.95, 8.81, 34.3], [-1.05, 8.3, 32.63], [-2.92, 8.83, 30.92], [-3.68, 3.63, 40.57], [-3.31, 1.72, 38.89], [-3.68, 3.64, 37.23], [-5.22, 2.31, 34.3], [-3.33, 1.77, 32.64], [-5.21, 2.31, 30.92], [-2.54, 6.89, 40.57], [-2.17, 4.97, 38.89], [-2.54, 6.89, 37.23], [-4.11, 5.58, 34.3], [-2.2, 5.09, 32.68], [-4.07, 5.56, 30.94], [-7.1, 2.82, 40.57], [-6.72, 0.9, 38.89], [-7.09, 2.83, 37.23], [-8.63, 1.49, 34.28], [-6.7, 0.98, 32.61], [-8.66, 1.47, 31.01], [-5.96, 6.07, 40.57], [-5.59, 4.15, 38.89], [-5.96, 6.08, 37.23], [-7.49, 4.75, 34.28], [-5.58, 4.22, 32.62], [-7.49, 4.73, 30.95], [-4.82, 0.38, 40.57], [-4.45, 7.41, 38.89], [-4.82, 0.39, 37.23], [-6.35, 7.99, 34.25], [-4.42, 7.5, 32.6], [-6.34, 8.02, 30.89], [-10.51, 2.01, 40.57], [-10.14, 0.09, 38.89], [-10.51, 2.01, 37.23], [-12.07, 0.66, 34.31], [-10.17, 0.15, 32.65], [-12.06, 0.66, 30.91], [-9.38, 5.26, 40.57], [-9.0, 3.34, 38.89], [-9.37, 5.27, 37.23], [-10.92, 3.91, 34.31], [-9.02, 3.43, 32.63], [-10.92, 3.93, 30.93], [-8.24, 8.51, 40.57], [-7.86, 6.59, 38.89], [-8.23, 8.52, 37.23], [-9.75, 7.18, 34.31], [-7.88, 6.66, 32.6], [-9.79, 7.19, 30.95], [-0.26, 4.45, 40.57], [-12.42, 2.53, 38.89], [-0.26, 4.45, 37.23], [-1.8, 3.12, 34.29], [-12.4, 2.57, 32.63], [-1.8, 3.16, 31.06], [-11.65, 7.7, 40.57], [-11.28, 5.78, 38.89], [-11.65, 7.7, 37.23], [-0.64, 6.38, 34.31], [-11.24, 5.84, 32.66], [-0.64, 6.36, 31.02]], "relaxed_positions_A": [[-4.73, 8.49, 7.43], [-3.59, 1.92, 8.24], [-3.58, 6.33, 8.28], [-4.94, 4.25, 7.59], [-1.54, 6.3, 9.87], [-6.18, 8.62, 9.83], [-6.24, 4.15, 9.87], [-1.52, 2.0, 10.07], [-4.7, 4.1, 12.05], [-3.13, 6.42, 12.17], [-3.13, 1.95, 12.17], [-4.7, 8.75, 12.26], [-1.57, 1.9, 14.31], [-6.27, 4.23, 14.4], [-6.27, 8.7, 14.4], [-1.57, 6.56, 14.5], [-4.7, 8.65, 16.55], [-3.13, 2.03, 16.64], [-3.13, 6.5, 16.64], [-4.7, 4.36, 16.73], [-1.57, 6.45, 18.78], [-6.27, 8.78, 18.87], [-6.27, 4.31, 18.87], [-1.57, 2.17, 18.97], [-4.7, 4.26, 21.02], [-3.13, 6.59, 21.11], [-3.13, 2.11, 21.11], [-4.7, 8.92, 21.2], [-1.59, 2.04, 23.26], [-6.31, 4.35, 23.29], [-6.28, 8.86, 23.33], [-1.54, 6.72, 23.42], [-4.72, 8.77, 25.47], [-3.12, 2.12, 25.63], [-3.1, 6.68, 25.57], [-4.62, 4.5, 25.54], [-1.87, 6.51, 27.88], [-6.68, 8.86, 27.45], [-6.62, 4.52, 27.14], [-1.61, 2.26, 27.97], [-11.0, 8.49, 7.43], [-9.85, 1.92, 8.24], [-9.84, 6.33, 8.28], [-11.21, 4.25, 7.59], [-7.8, 6.3, 9.87], [-12.44, 8.62, 9.83], [-12.51, 4.15, 9.87], [-7.78, 2.0, 10.07], [-10.97, 4.1, 12.05], [-9.4, 6.42, 12.17], [-9.4, 1.95, 12.17], [-10.96, 8.75, 12.26], [-7.83, 1.9, 14.31], [0.0, 4.23, 14.4], [0.0, 8.7, 14.4], [-7.83, 6.56, 14.5], [-10.96, 8.65, 16.55], [-9.4, 2.03, 16.64], [-9.4, 6.5, 16.64], [-10.96, 4.36, 16.73], [-7.83, 6.45, 18.78], [0.0, 8.78, 18.87], [0.0, 4.31, 18.87], [-7.83, 2.17, 18.97], [-10.96, 4.26, 21.02], [-9.4, 6.59, 21.11], [-9.4, 2.11, 21.11], [-10.96, 8.92, 21.2], [-7.88, 2.03, 23.28], [-0.02, 4.36, 23.32], [-12.52, 8.87, 23.33], [-7.83, 6.7, 23.43], [-10.94, 8.79, 25.48], [-9.36, 2.17, 25.7], [-9.37, 6.65, 25.6], [-10.95, 4.5, 25.63], [-8.07, 6.52, 27.86], [-0.41, 8.79, 27.4], [-0.45, 4.45, 27.23], [-7.78, 2.38, 27.99], [-1.48, 1.17, 40.84], [-1.1, 8.19, 39.16], [-1.47, 1.17, 37.49], [-2.96, 8.81, 34.51], [-1.14, 8.33, 32.79], [-2.94, 8.83, 31.03], [-3.76, 3.61, 40.84], [-3.38, 1.69, 39.16], [-3.75, 3.61, 37.49], [-5.19, 2.33, 34.47], [-3.27, 1.74, 32.79], [-5.19, 2.33, 31.09], [-2.62, 6.86, 40.84], [-2.24, 4.94, 39.16], [-2.61, 6.87, 37.49], [-4.11, 5.59, 34.46], [-2.18, 5.15, 32.81], [-4.1, 5.58, 31.1], [-7.17, 2.8, 40.84], [-6.8, 0.88, 39.16], [-7.17, 2.8, 37.49], [-8.62, 1.51, 34.45], [-6.67, 1.01, 32.79], [-8.64, 1.49, 31.19], [-6.03, 6.05, 40.84], [-5.66, 4.13, 39.16], [-6.03, 6.05, 37.49], [-7.5, 4.75, 34.47], [-5.59, 4.22, 32.78], [-7.5, 4.74, 31.1], [-4.89, 0.36, 40.84], [-4.52, 7.38, 39.16], [-4.89, 0.36, 37.49], [-6.37, 8.0, 34.4], [-4.39, 7.51, 32.77], [-6.37, 8.01, 31.12], [-10.59, 1.98, 40.84], [-10.22, 0.06, 39.16], [-10.59, 1.99, 37.49], [-12.09, 0.67, 34.5], [-10.19, 0.23, 32.83], [-12.07, 0.68, 31.07], [-9.45, 5.23, 40.84], [-9.08, 3.32, 39.16], [-9.45, 5.24, 37.49], [-10.94, 3.91, 34.48], [-9.05, 3.48, 32.8], [-10.94, 3.93, 31.09], [-8.31, 8.49, 40.84], [-7.94, 6.57, 39.16], [-8.31, 8.49, 37.49], [-9.79, 7.22, 34.48], [-7.93, 6.61, 32.78], [-9.81, 7.23, 31.13], [-0.34, 4.42, 40.84], [-12.5, 2.5, 39.16], [-0.34, 4.43, 37.49], [-1.82, 3.16, 34.45], [-12.44, 2.52, 32.8], [-1.82, 3.19, 31.2], [-11.73, 7.67, 40.84], [-11.36, 5.75, 39.16], [-11.73, 7.68, 37.49], [-0.63, 6.4, 34.47], [-11.21, 5.83, 32.82], [-0.61, 6.39, 31.16]], "largest_force_eV_per_A": 0.076}, "run_times": ["structure search with the learned potential PET-MAD and D3 (146 atoms): 209 s on 16 vCPUs (AMD EPYC).", "r²SCAN+rVV10 potentials and edges of a bulk crystal in our DFT code (4 atoms): 5 s on 16 vCPUs (AMD EPYC).", "HSE06 band edges of a bulk crystal in our DFT code (4 atoms): 8 s on 16 vCPUs (AMD EPYC).", "r²SCAN+rVV10 relaxation of a slab in our DFT code, 3 runs (66 to 146 atoms): 26 to 1,392 s each on 16 vCPUs (AMD EPYC, Intel Xeon).", "r²SCAN+rVV10 single point of a slab in our DFT code (146 atoms): 364 s on 60 vCPUs (Intel Xeon).", "r²SCAN+rVV10 single point of a slab in our DFT code, 2 runs (66 to 80 atoms): 48 to 122 s each on 16 vCPUs (AMD EPYC, Intel Xeon)."]}